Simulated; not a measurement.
{"formula": "Hf3Si", "space_group": "Pm-3n", "property": "plasma frequency and Fermi velocity", "method": {"name": "r²SCAN", "program": "The DFT code and BoltzTraP2 26.3.1", "known_error": "In our tests on 28 metals, its plasma frequencies missed the measured ones by 13% in the median and were mostly too high, most of all in the magnets Fe and FeSn, at 1.7 and 2.6 times the measured."}, "notes": ["BoltzTraP2 interpolated the bands from 140 irreducible k-points. The sums over the Fermi surface are at 300 K, without spin–orbit coupling. The plasma frequency is Drude's, unscreened. All electrons are taken to have one mean free path λ, which isn't calculated. Correlations that make electrons heavier are left out."], "caution": "The crystal's structure or ground state is in some doubt; see the notes after the results.", "values": {"plasma_frequency_eV": 4.32, "rms_fermi_velocity_1e5_m_per_s": 3.6, "resistivity_times_mean_free_path_1e-16_ohm_m2": 9.96}, "structure": {"cell": {"a": 5.372}, "sites": [["Hf", "6c", 0.25, 0, 0.5], ["Si", "2a", 0, 0, 0]], "relaxed_in": "r²SCAN", "starting_structure": "a guess, made by putting other elements into a known structure and scaling its cell"}, "ground_state": {"method": "r²SCAN", "program": "dft", "energy_above_hull_meV_per_atom": 352, "magnetic_order": "none"}, "notes_on_the_results": {"notes": ["On their own k-mesh, these sums have 1.07 states per eV and atom at the Fermi level.", "The remaining notes are on the crystal's structure and ground state.", "Another structure of this formula, one built by analogy with a form of Hf₃Ge, in space group P4_2/n, lies 313 meV per atom below the crystal."]}, "run_times": {"this_property": ["r²SCAN single point with band energies, 4 runs (8 atoms, 500 k-points): from 11 s (bands at 28 k-points) to 25 s (bands at 140 k-points) on 4 vCPUs (AMD EPYC), summing to 72 s.", "r²SCAN single point with band energies, 2 runs (8 atoms, 500 k-points, bands at 320 k-points): 12 to 16 s each on 16 vCPUs (AMD EPYC).", "BoltzTraP2, band interpolation and Boltzmann transport, 3 runs (8 atoms): from 3 s (7 bands, 28 irreducible k-points) to 4 s (8 bands, 140 irreducible k-points) on 4 vCPUs (AMD EPYC), summing to 10 s.", "Together these used 13 vCPU-minutes."]}}